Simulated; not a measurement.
{"material": "R-3m KHoS₂(0001) on P-31m InSiTe₃(0001)", "family": "junctions of semiconductors and insulators", "design": {"substrate": "InSiTe3", "film": "KHoS2", "fit": 1}, "method": "One abrupt interface between two stoichiometric slabs in vacuum, at 0 K, with the film strained to the substrate. Indices are on the axes of each space group's standard setting. Each crystal was relaxed beforehand in r²SCAN+rVV10 in VASP. The learned potential PET-MAD ranked its faces and endings, and with D3 chose the arrangement, and but for magnetic metals and some other magnets set the film's thinning and inner displacements and each slab's far face, which DFT holds as they are. r²SCAN+rVV10 in our DFT code (PAW, 480 eV, dipole correction) relaxed up to 6 Å on each side of the interface, and the same atoms of each slab alone, for up to three pairs of endings. The values are those of the pair with the highest work of separation less the cost of its two cuts, which is the potential's less what the bare slabs gain in DFT. Band edges are those of the unstrained bulk crystals in HSE06, plus any spin–orbit shift from r²SCAN in VASP, lined up by the atoms' potentials in each slab's middle, and followed to the interface along any field there.", "check_against_measurements": {"summary": "The valence offsets were compared with published measurements on 103 pairs, whatever face was measured, and the conduction offsets on 40, many of them derived from measured gaps. They were 0.91 and 0.93 eV off (root mean square). Half of the valence offsets were within 0.38 eV, but 19 missed by over 1 eV, and the worst by 3.9 eV. Sorted afterwards, those with a face that is said to be made neutral by a partly filled plane, or with a warning of a field, did no better than predicting no change, and those with a gap of over 6 eV were about 1.2 eV off. The work and the dipole are unchecked. About a fifth of the library was added after this comparison: most of its magnets, ordered alloys and semimetals, every crystal of over 24 atoms, and those with Pr, Nd or a noble gas.", "properties": {"valence offset": {"bar": "missed, with a mean error in a change of 0.92 eV, against a bar of 0.35 and 1.76 for predicting no change", "least_change_taken_as_resolved": "0.95 eV"}, "conduction offset": {"bar": "missed, with a mean error in a change of 0.70 eV, against a bar of 0.35 and 1.42 for predicting no change", "least_change_taken_as_resolved": "0.95 eV"}}}, "known_limit": "Where our DFT code holds a lanthanide's 4f shell in the core, it uses pslibrary's PAW files with an added f projector. That projector was set by agreement with VASP, so a repeat in VASP isn't wholly independent.", "warnings": ["The 4f electrons of Ho are held in the core, as for a trivalent atom, by pslibrary's PAW files with an added f projector that was set by agreement with VASP.", "Nothing tests how far the two crystals would react in time, or whether this interface could be grown. Other faces, endings or oxygen contents can give very different values."], "caution": "Some of these results are doubtful; see the notes after them.", "substrate": {"formula": "InSiTe3", "space_group": "P-31m", "lattice_lengths_A": [7.08, 7.08, 7.206], "face": "(0001)", "cells_in_the_ending": 1, "outer_planes_before_relaxing": "Te₃, Si at 0.7 Å, In₂ at 1.9 Å", "on_the_relaxed_bare_face": "each element's outermost atom lies at a depth of 0.0 Å for Te, 0.7 Å for Si and 1.9 Å for In", "hse06_gap_eV": 0.87, "r2scan_rvv10_gap_without_spin_orbit_coupling_eV": 0.67, "spin_orbit_coupling_included": true, "bare_ionisation_energy_eV": 5.44, "bare_electron_affinity_eV": 4.57}, "film": {"formula": "KHoS2", "space_group": "R-3m", "lattice_lengths_A": [4.0, 4.0, 21.816], "face": "(0001)", "cells_in_the_ending": 2, "outer_planes_before_relaxing": "K, S₂ at 2.2 Å", "on_the_relaxed_bare_face": "each element's outermost atom lies at a depth of 0.0 Å for K, 1.8 Å for S and 3.2 Å for Ho", "note": "The lattice lengths are the unstrained crystal's, and the bare levels the strained film's.", "hse06_gap_eV": 3.18, "r2scan_rvv10_gap_without_spin_orbit_coupling_eV": 2.65, "spin_orbit_coupling_included": true, "bare_ionisation_energy_eV": 2.54, "bare_electron_affinity_eV": -0.64}, "fit": "6 cells of KHoS₂(0001) on 2 of InSiTe₃(0001), with [1-100] along [11-20], in 86.8 Å² and 152 atoms; the film is strained by +2.2% and +2.2% in the plane and −1.5% along its normal", "values": {"valence_offset_eV": 0.45, "conduction_offset_eV": 2.76, "work_of_separation_J_per_m2": 0.27, "shortest_distance_across_A": 3.62, "interface_dipole_eV": -2.46, "alignment": "staggered (type II), with the lower conduction edge in InSiTe₃ and the higher valence edge in KHoS₂"}, "standard_errors": {"valence_offset_eV": 0.2, "conduction_offset_eV": 0.2, "interface_dipole_eV": 0.2}, "definitions": {"valence_offset_eV": "The film's valence edge less the substrate's.", "conduction_offset_eV": "The film's conduction edge less the substrate's.", "work_of_separation_J_per_m2": "The energy to part the interface into two relaxed slabs, with the film still strained.", "shortest_distance_across_A": "The shortest distance between an atom of the substrate and one of the film.", "interface_dipole_eV": "How far joining raises the film's levels against the substrate's, from where a common vacuum level puts them.", "standard_errors": "Rough allowances for tied endings, a field in a slab, charge in r²SCAN's bands or a semimetal's gap on the k-mesh. They aren't statistical, and leave out the method's own error."}, "search": ["the learned potential PET-MAD, with D3's dispersion, relaxed 32 placings, and has a work of separation of 0.49 J/m² for this one", "InSiTe₃ ends, before relaxing and in one cell of its face, in Te₃, Si at 0.7 Å, In₂ at 1.9 Å", "KHoS₂(0001) is made neutral by a partly filled outer plane, and ends, before relaxing and in 2 cells of its face, in K, S₂ at 2.2 Å", "the potential has no spin, and was given Y in place of Ho"], "other_endings": [], "bonding": "shortest distance across 3.62 Å (K–Te, the film's atom first); contacts within 1.17 times their covalent radii and 0.7 Å of both atoms' shortest: K–Te 10.4 per nm² at 3.62–3.70 Å", "structure": {"cell_A": [[7.08, 0.0, 0.0], [0.0, 12.263, 0.0], [0.0, 0.0, 64.0]], "symbols": "Te Te Te Si In In Si Te Te Te Te Te Te Si In In Si Te Te Te Te Te Te Si In In Si Te Te Te Te Te Te Si In In Si Te Te Te Te Te Te Si In In Si Te Te Te Te Te Te Si In In Si Te Te Te Te Te Te Si In In Si Te Te Te Te Te Te Si In In Si Te Te Te K S S Ho Ho S S K K S S Ho Ho S S K K S S Ho Ho S S K K S S Ho Ho S S K K S S Ho Ho S S K K S S Ho Ho S S K K S S Ho Ho S S K K S S Ho Ho S S K K S S Ho Ho S S K", "substrate_atoms": 80, "positions_from_the_learned_potential_A": [[4.74, 4.05, 7.53], [1.2, 2.07, 7.53], [1.14, 6.13, 7.53], [7.08, 12.26, 8.27], [0.0, 4.09, 9.42], [3.54, 2.05, 9.42], [0.0, 0.0, 10.57], [5.88, 2.08, 11.31], [2.34, 4.05, 11.31], [5.94, 6.13, 11.31], [4.74, 4.05, 14.72], [1.2, 2.08, 14.72], [1.14, 6.13, 14.72], [0.0, 0.0, 15.46], [0.0, 4.09, 16.61], [3.54, 2.04, 16.61], [0.0, 0.0, 17.77], [5.88, 2.08, 18.51], [2.34, 4.05, 18.51], [5.94, 6.13, 18.51], [4.74, 4.05, 21.92], [1.2, 2.08, 21.92], [1.14, 6.13, 21.92], [0.0, 0.0, 22.66], [0.0, 4.09, 23.82], [3.54, 2.04, 23.82], [0.0, 0.0, 24.98], [5.88, 2.08, 25.72], [2.34, 4.05, 25.72], [5.94, 6.13, 25.72], [4.74, 4.04, 29.04], [1.22, 2.03, 29.03], [1.17, 6.11, 29.01], [0.01, 12.24, 29.8], [0.03, 4.07, 30.84], [3.54, 2.04, 30.92], [0.04, 12.25, 32.1], [5.93, 2.07, 32.81], [2.32, 4.04, 32.84], [5.94, 6.11, 32.79], [1.2, 10.18, 7.53], [4.74, 8.2, 7.53], [4.68, 12.26, 7.53], [3.54, 6.13, 8.27], [3.54, 10.22, 9.42], [0.0, 8.18, 9.42], [3.54, 6.13, 10.57], [2.34, 8.21, 11.31], [5.88, 10.19, 11.31], [2.4, -0.0, 11.31], [1.2, 10.19, 14.72], [4.74, 8.21, 14.72], [4.68, 12.26, 14.72], [3.54, 6.13, 15.46], [3.54, 10.22, 16.61], [0.0, 8.18, 16.61], [3.54, 6.13, 17.77], [2.34, 8.21, 18.51], [5.88, 10.19, 18.51], [2.4, -0.0, 18.51], [1.2, 10.19, 21.92], [4.74, 8.21, 21.92], [4.68, 12.26, 21.92], [3.54, 6.13, 22.66], [3.54, 10.22, 23.82], [0.0, 8.18, 23.82], [3.54, 6.13, 24.98], [2.34, 8.21, 25.72], [5.88, 10.19, 25.72], [2.4, -0.0, 25.72], [1.21, 10.19, 29.03], [4.74, 8.19, 29.04], [4.7, 12.24, 29.06], [3.55, 6.11, 29.79], [3.54, 10.19, 30.92], [0.03, 8.16, 30.84], [3.52, 6.11, 32.08], [2.32, 8.18, 32.84], [5.93, 10.16, 32.81], [2.42, 12.25, 32.84], [4.73, 12.22, 56.47], [2.41, 12.23, 54.61], [5.92, 10.18, 54.66], [0.06, 12.22, 53.21], [3.56, 10.18, 53.15], [4.78, 12.23, 51.71], [1.2, 10.18, 51.71], [5.94, 10.18, 49.59], [2.4, 12.23, 49.59], [3.58, 10.18, 47.45], [0.04, 12.23, 47.45], [1.22, 10.18, 46.01], [4.76, 12.23, 46.01], [5.94, 10.18, 44.57], [2.4, 12.23, 44.57], [0.04, 12.23, 42.43], [3.58, 10.18, 42.43], [4.74, 12.23, 40.38], [1.24, 10.19, 40.38], [2.38, 12.23, 38.84], [5.96, 10.18, 38.89], [0.03, 12.23, 37.46], [3.6, 10.18, 37.45], [4.76, 12.23, 35.51], [4.73, 4.05, 56.47], [2.41, 4.05, 54.61], [5.92, 2.01, 54.66], [0.06, 4.05, 53.21], [3.56, 2.0, 53.15], [4.78, 4.05, 51.71], [1.2, 2.01, 51.71], [5.94, 2.01, 49.59], [2.4, 4.05, 49.59], [3.58, 2.01, 47.45], [0.04, 4.05, 47.45], [1.22, 2.01, 46.01], [4.76, 4.05, 46.01], [5.94, 2.01, 44.57], [2.4, 4.05, 44.57], [0.04, 4.05, 42.43], [3.58, 2.01, 42.43], [4.74, 4.05, 40.39], [1.24, 2.01, 40.38], [2.38, 4.05, 38.84], [5.96, 2.01, 38.89], [0.03, 4.05, 37.47], [3.6, 2.01, 37.45], [4.78, 4.05, 35.5], [4.73, 8.14, 56.47], [2.41, 8.14, 54.61], [5.92, 6.09, 54.66], [0.06, 8.13, 53.21], [3.56, 6.09, 53.15], [4.78, 8.14, 51.71], [1.2, 6.1, 51.71], [5.94, 6.1, 49.59], [2.4, 8.14, 49.59], [3.58, 6.09, 47.45], [0.04, 8.14, 47.45], [1.22, 6.1, 46.01], [4.76, 8.14, 46.01], [5.94, 6.1, 44.57], [2.4, 8.14, 44.57], [0.04, 8.14, 42.43], [3.58, 6.1, 42.43], [4.74, 8.14, 40.39], [1.24, 6.1, 40.38], [2.38, 8.14, 38.84], [5.96, 6.09, 38.9], [0.03, 8.14, 37.47], [3.6, 6.1, 37.45], [4.78, 8.15, 35.5]], "relaxed_positions_A": [[4.74, 4.05, 7.53], [1.2, 2.07, 7.53], [1.14, 6.13, 7.53], [7.08, 12.26, 8.27], [0.0, 4.09, 9.42], [3.54, 2.05, 9.42], [0.0, 0.0, 10.57], [5.88, 2.08, 11.31], [2.34, 4.05, 11.31], [5.94, 6.13, 11.31], [4.74, 4.05, 14.72], [1.2, 2.08, 14.72], [1.14, 6.13, 14.72], [0.0, 0.0, 15.46], [0.0, 4.09, 16.61], [3.54, 2.04, 16.61], [0.0, 0.0, 17.77], [5.88, 2.08, 18.51], [2.34, 4.05, 18.51], [5.94, 6.13, 18.51], [4.74, 4.05, 21.92], [1.2, 2.08, 21.92], [1.14, 6.13, 21.92], [0.0, 0.0, 22.66], [0.0, 4.09, 23.82], [3.54, 2.04, 23.82], [0.0, 0.0, 24.98], [5.88, 2.08, 25.72], [2.34, 4.05, 25.72], [5.94, 6.13, 25.72], [4.73, 4.04, 29.05], [1.2, 2.04, 29.04], [1.15, 6.12, 29.01], [-0.01, 12.25, 29.8], [0.02, 4.08, 30.88], [3.53, 2.03, 30.95], [0.02, 12.24, 32.11], [5.91, 2.06, 32.82], [2.32, 4.05, 32.86], [5.94, 6.11, 32.82], [1.2, 10.18, 7.53], [4.74, 8.2, 7.53], [4.68, 12.26, 7.53], [3.54, 6.13, 8.27], [3.54, 10.22, 9.42], [0.0, 8.18, 9.42], [3.54, 6.13, 10.57], [2.34, 8.21, 11.31], [5.88, 10.19, 11.31], [2.4, 0.0, 11.31], [1.2, 10.19, 14.72], [4.74, 8.21, 14.72], [4.68, 12.26, 14.72], [3.54, 6.13, 15.46], [3.54, 10.22, 16.61], [0.0, 8.18, 16.61], [3.54, 6.13, 17.77], [2.34, 8.21, 18.51], [5.88, 10.19, 18.51], [2.4, 0.0, 18.51], [1.2, 10.19, 21.92], [4.74, 8.21, 21.92], [4.68, 12.26, 21.92], [3.54, 6.13, 22.66], [3.54, 10.22, 23.82], [0.0, 8.18, 23.82], [3.54, 6.13, 24.98], [2.34, 8.21, 25.72], [5.88, 10.19, 25.72], [2.4, 0.0, 25.72], [1.2, 10.19, 29.04], [4.73, 8.19, 29.05], [4.67, 12.25, 29.07], [3.54, 6.12, 29.79], [3.53, 10.2, 30.95], [0.02, 8.15, 30.88], [3.53, 6.11, 32.1], [2.32, 8.17, 32.86], [5.91, 10.17, 32.82], [2.41, 12.25, 32.85], [4.74, 12.23, 56.54], [2.42, 12.23, 54.68], [5.93, 10.19, 54.72], [0.07, 12.23, 53.27], [3.56, 10.18, 53.21], [4.79, 12.23, 51.78], [1.21, 10.19, 51.77], [5.95, 10.19, 49.66], [2.41, 12.23, 49.66], [3.59, 10.19, 47.52], [0.05, 12.23, 47.52], [1.23, 10.19, 46.08], [4.77, 12.23, 46.08], [5.95, 10.19, 44.64], [2.41, 12.23, 44.64], [0.05, 12.23, 42.5], [3.59, 10.19, 42.5], [4.75, 12.23, 40.38], [1.24, 10.19, 40.38], [2.38, 12.23, 38.9], [5.97, 10.19, 38.94], [0.04, 12.23, 37.52], [3.6, 10.19, 37.51], [4.78, 12.23, 35.62], [4.74, 4.05, 56.54], [2.42, 4.06, 54.68], [5.93, 2.01, 54.72], [0.07, 4.05, 53.27], [3.56, 2.01, 53.21], [4.79, 4.06, 51.78], [1.21, 2.01, 51.77], [5.95, 2.01, 49.66], [2.41, 4.06, 49.66], [3.59, 2.01, 47.52], [0.05, 4.06, 47.52], [1.23, 2.01, 46.08], [4.77, 4.06, 46.08], [5.95, 2.01, 44.64], [2.41, 4.06, 44.64], [0.05, 4.06, 42.5], [3.59, 2.01, 42.5], [4.75, 4.06, 40.38], [1.24, 2.01, 40.38], [2.38, 4.06, 38.9], [5.97, 2.01, 38.94], [0.04, 4.06, 37.53], [3.6, 2.01, 37.51], [4.79, 4.05, 35.62], [4.74, 8.14, 56.54], [2.42, 8.14, 54.68], [5.93, 6.1, 54.72], [0.07, 8.14, 53.27], [3.56, 6.1, 53.21], [4.79, 8.14, 51.78], [1.21, 6.1, 51.77], [5.95, 6.1, 49.66], [2.41, 8.14, 49.66], [3.59, 6.1, 47.52], [0.05, 8.14, 47.52], [1.23, 6.1, 46.08], [4.77, 8.14, 46.08], [5.95, 6.1, 44.64], [2.41, 8.14, 44.64], [0.05, 8.14, 42.5], [3.59, 6.1, 42.5], [4.75, 8.14, 40.38], [1.24, 6.1, 40.38], [2.38, 8.14, 38.9], [5.97, 6.1, 38.94], [0.04, 8.14, 37.53], [3.6, 6.1, 37.5], [4.79, 8.15, 35.62]], "largest_force_eV_per_A": 0.015}, "notes_on_the_results": {"warnings": ["In the slab of KHoS₂, the elements' potentials have shifted from the bulk's by amounts that differ by 0.27 eV, and their mean places its edges.", "KHoS₂'s bare levels, and so the dipole, are those of its partly filled plane, and may be far from a real surface's. So may the line-up, where the crystals hardly bond.", "In r²SCAN's narrower gaps the two crystals' bands overlap, so charge that passes between them may make the offsets too small."]}, "run_times": ["structure search with the learned potential PET-MAD and D3 (152 atoms): 289 s on 16 vCPUs (AMD EPYC).", "r²SCAN+rVV10 potentials and edges of a bulk crystal in our DFT code, 2 runs (4 to 10 atoms): 5 to 6 s each on 16 vCPUs (AMD EPYC).", "HSE06 band edges of a bulk crystal in our DFT code (10 atoms): 15 s on 16 vCPUs (AMD EPYC).", "HSE06 band edges of a bulk crystal in our DFT code (4 atoms): 18 s on 16 vCPUs (AMD EPYC).", "r²SCAN+rVV10 relaxation of a slab in our DFT code, 3 runs (72 to 152 atoms): 73 to 1,110 s each on 16 vCPUs (AMD EPYC, Intel Xeon).", "r²SCAN+rVV10 single point of a slab in our DFT code, 3 runs (72 to 152 atoms): 40 to 741 s each on 16 vCPUs (AMD EPYC, Intel Xeon)."]}